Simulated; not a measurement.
{"series": "Adsorption of AlMe2(OiPr) on Si(111)", "what_changes": "how the surface is ended", "about": "These values are gathered from the members' own records, and the series may have further members that aren't given here. A pair of members is compared in the methods that have both. The methods disagree on it if two put it in opposite orders, each by more than any stated margin, and it's otherwise too close to tell if one is within that margin. Signs are counted likewise. A percentage is null where the mean size is within the margin. Agreement between methods doesn't show that they're right.", "quantities": [{"quantity": "adsorption energy, in eV", "methods_and_checks": ["Plane-wave PAW DFT, with one adsorbate in a periodic slab's cell. A learned potential proposed the poses, r²SCAN+rVV10 relaxed the best, and the other functionals took its lowest structure, which they relaxed again on metals and left as it was elsewhere, so another form may be lower in them. Each value is for the lowest structure found in which the adsorbate stays whole, counted from the clean slab and the free adsorbate, and is negative for binding. A member that reacted in every start, or in effect in its lowest structure, is missing. Reactions weren't searched for and no barrier was calculated, so a member with no remark on a lower product may be only metastable too. Members can also differ in their cell, as each one's coverage shows, and unlike surfaces in their slab's thickness and in how fully they're ended."], "members": [{"member": "Si(111), with one CH₃ on each top Si atom", "note": "0.9 per nm²; no bond to the surface; counted from the monomer, though its vapour can be largely dimers; its class is unchecked against measurements", "r²SCAN+rVV10": -0.53, "rev-vdW-DF2": -0.46, "RPBE-D3": -0.46, "HSE06-D3": -0.55, "ωB97M-V": -0.6}, {"member": "Si(111), with one Cl on each top Si atom", "note": "0.9 per nm²; no bond to the surface; counted from the monomer, though its vapour can be largely dimers; the search also met a lower product of a reaction, at -1.49 eV in r²SCAN+rVV10; its class is unchecked against measurements", "r²SCAN+rVV10": -0.49, "rev-vdW-DF2": -0.44, "RPBE-D3": -0.43, "HSE06-D3": -0.53, "ωB97M-V": -0.55}, {"member": "Si(111), with one H on each top Si atom", "note": "0.9 per nm²; Al partly bonded to the surface's H at 2.20 Å; counted from the monomer, though its vapour can be largely dimers; its class is unchecked against measurements", "r²SCAN+rVV10": -0.47, "rev-vdW-DF2": -0.48, "RPBE-D3": -0.47, "HSE06-D3": -0.64, "ωB97M-V": -0.56}], "agreement": {"margin": 0.05, "all methods": {"on_each_member's_sign": {"agree": 3, "disagree": 0}, "on_each_pair's_order": {"agree": 0, "disagree": 1, "too_close_to_tell": 2}}, "rev-vdW-DF2 against r²SCAN+rVV10": {"on_each_member's_sign": {"agree": 3, "disagree": 0}, "on_each_pair's_order": {"agree": 0, "disagree": 0, "too_close_to_tell": 3}, "mean_difference": 0.0367, "mean_absolute_difference_as_percent_of_the_mean_size": 8.7, "mean_absolute_difference_in_changes_between_members_as_percent_of_their_mean_size": null}, "RPBE-D3 against r²SCAN+rVV10": {"on_each_member's_sign": {"agree": 3, "disagree": 0}, "on_each_pair's_order": {"agree": 0, "disagree": 0, "too_close_to_tell": 3}, "mean_difference": 0.0433, "mean_absolute_difference_as_percent_of_the_mean_size": 8.7, "mean_absolute_difference_in_changes_between_members_as_percent_of_their_mean_size": null}, "HSE06-D3 against r²SCAN+rVV10": {"on_each_member's_sign": {"agree": 3, "disagree": 0}, "on_each_pair's_order": {"agree": 0, "disagree": 1, "too_close_to_tell": 2}, "mean_difference": -0.0767, "mean_absolute_difference_as_percent_of_the_mean_size": 15.4, "mean_absolute_difference_in_changes_between_members_as_percent_of_their_mean_size": null}, "ωB97M-V against r²SCAN+rVV10": {"on_each_member's_sign": {"agree": 3, "disagree": 0}, "on_each_pair's_order": {"agree": 0, "disagree": 0, "too_close_to_tell": 3}, "mean_difference": -0.0733, "mean_absolute_difference_as_percent_of_the_mean_size": 14.8, "mean_absolute_difference_in_changes_between_members_as_percent_of_their_mean_size": null}}}]}